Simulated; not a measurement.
{"formula": "Mg2ZrRh3", "space_group": "P-3m1", "property": "plasma frequency and Fermi velocity", "method": {"name": "r²SCAN", "program": "The DFT code and BoltzTraP2 26.3.1", "known_error": "In our tests on 28 metals, its plasma frequencies missed the measured ones by 13% in the median and were mostly too high, most of all in the magnets Fe and FeSn, at 1.7 and 2.6 times the measured."}, "notes": ["BoltzTraP2 interpolated the bands from 606 irreducible k-points. The sums over the Fermi surface are at 300 K, without spin–orbit coupling. The plasma frequency is Drude's, unscreened. All electrons are taken to have one mean free path λ, which isn't calculated. Correlations that make electrons heavier are left out."], "values": {"plasma_frequency_eV": 4.53, "rms_fermi_velocity_1e5_m_per_s": 6.81, "resistivity_times_mean_free_path_1e-16_ohm_m2": 17.2, "lowest_plasma_frequency_eV": 4.26, "highest_plasma_frequency_eV": 4.66, "resistivity_times_mean_free_path_along_best_axis_1e-16_ohm_m2": 16.4, "resistivity_times_mean_free_path_along_worst_axis_1e-16_ohm_m2": 19.3}, "structure": {"cell": {"a": 4.47, "c": 5.429}, "sites": [["Mg", "2d", "1/3", "2/3", 0.3436], ["Zr", "1a", 0, 0, 0], ["Rh", "1b", 0, 0, 0.5], ["Rh", "2d", "1/3", "2/3", 0.8345]], "relaxed_in": "r²SCAN", "starting_structure": "a guess, made by putting other elements into another crystal's structure, and relaxing or resizing it with learned potentials"}, "ground_state": {"method": "r²SCAN", "program": "dft", "energy_above_hull_meV_per_atom": 0, "magnetic_order": "none"}, "notes_on_the_results": {"notes": ["The plasma frequency is 4.66 eV in the ab plane and 4.26 along c, with a root mean square of 4.53. On their own k-mesh, these sums have 0.26 states per eV and atom at the Fermi level.", "The resistivity times λ is 16.4 × 10⁻¹⁶ Ω m² in the ab plane and 19.3 along c, with a harmonic mean of 17.2."]}, "run_times": {"this_property": ["r²SCAN single point with band energies, 4 runs (6 atoms, 525 k-points): from 9 s (bands at 101 k-points) to 23 s (bands at 320 k-points) on 4 vCPUs (AMD EPYC), summing to 72 s.", "r²SCAN single point with band energies (6 atoms, 525 k-points, bands at 606 k-points): 11 s on 16 vCPUs (AMD EPYC).", "BoltzTraP2, band interpolation and Boltzmann transport, 3 runs (6 atoms, 3 bands): from 4 s (231 irreducible k-points) to 5 s (606 irreducible k-points) on 4 vCPUs (AMD EPYC), summing to 14 s.", "Together these used 8.7 vCPU-minutes."]}}